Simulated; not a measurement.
{"formula": "Y4MnSe7", "space_group": "Cm", "property": "Bader charges", "method": {"name": "r²SCAN+rVV10, with Bader's analysis of the density", "program": "our DFT code", "known_error": "In our tests on over 100 crystals, our DFT code's and VASP's mean charges of an element differed by 0.01 e in the median, and by about 0.3 e at most, in perchlorates, where our DFT code's match a calculation with all the electrons."}, "notes": ["Sites are numbered by element in the order of the structure's list, and are given only where an element's atoms differ by 0.05 e or more.", "A Bader charge is not an oxidation state: in a salt it's usually smaller, and in an alloy it also counts how the atoms share the space.", "Our own script averages the atoms' charges, and gives any maximum of the density on a bond between two like atoms of a non-metal or metalloid to those atoms.", "The remaining notes are on the crystal's structure and ground state.", "Without a U, the gap in r²SCAN+rVV10 of a compound with moments on an open d shell can be several times too narrow.", "r²SCAN+rVV10 can choose the wrong magnetic order, or give one to a crystal that really has none."], "values": {"mean_charges_e": {"Y": 1.96, "Mn": 1.21, "Se": -1.29}, "charges_of_unlike_sites_e": {"Se1": -1.25, "Se2": -1.28, "Se3": -1.31, "Se4": -1.26, "Se5": -1.32, "Se6": -1.32, "Se7": -1.31}, "mean_basin_volumes_Å3": {"Y": 15.2, "Mn": 12.6, "Se": 32.0}}, "structure": {"cell": {"a": 13.043, "b": 3.947, "c": 11.974, "beta": 105.32}, "sites": [["Y", "2a", 0, 0, 0], ["Y", "2a", 0.121, 0, 0.4387], ["Y", "2a", 0.307, 0, 0.2], ["Y", "2a", 0.6928, 0, 0.794], ["Mn", "2a", 0.8901, 0, 0.5827], ["Se", "2a", 0.0354, 0, 0.7819], ["Se", "2a", 0.2757, 0, 0.6528], ["Se", "2a", 0.3383, 0, 0.9529], ["Se", "2a", 0.5096, 0, 0.5215], ["Se", "2a", 0.6612, 0, 0.0563], ["Se", "2a", 0.7516, 0, 0.3659], ["Se", "2a", 0.967, 0, 0.2224]], "relaxed_in": "r²SCAN+rVV10", "starting_structure": "a guess, made by putting other elements into another crystal's structure, and relaxing or resizing it with learned potentials"}, "ground_state": {"method": "r²SCAN+rVV10", "program": "our DFT code", "energy_above_hull_meV_per_atom": 22, "magnetic_order": "antiferromagnetic"}, "run_times": {"this_property": ["Our DFT code, r²SCAN+rVV10 single point with Bader charges (24 atoms, 80 k-points, spin-polarised): 4.0 min on 16 vCPUs (AMD EPYC)."]}}